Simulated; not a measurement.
{"formula": "GeNb2O6", "space_group": "R3", "property": "Bader charges", "method": {"name": "r²SCAN, with Bader's analysis of the density", "program": "our DFT code", "known_error": "In our tests on over 100 crystals, our DFT code's and VASP's mean charges of an element differed by 0.01 e in the median, and by about 0.3 e at most, in perchlorates, where our DFT code's match a calculation with all the electrons."}, "notes": ["Sites are numbered by element in the order of the structure's list, and are given only where an element's atoms differ by 0.05 e or more.", "A Bader charge is not an oxidation state: in a salt it's usually smaller, and in an alloy it also counts how the atoms share the space.", "Our own script averages the atoms' charges, and gives any maximum of the density on a bond between two like atoms of a non-metal or metalloid to those atoms.", "The remaining notes are on the crystal's structure and ground state.", "The gap in r²SCAN is typically 20 to 30% too narrow, by our tests."], "caution": "The crystal's structure or ground state is in some doubt; see the notes after the results.", "values": {"mean_charges_e": {"Ge": 1.38, "Nb": 2.87, "O": -1.19}, "charges_of_unlike_sites_e": {"O1": -1.14, "O2": -1.12, "O3": -1.12, "O4": -1.31, "O5": -1.14, "O6": -1.28}, "mean_basin_volumes_Å3": {"Ge": 20.1, "Nb": 9.2, "O": 14.0}}, "structure": {"cell": {"a": 10.488, "c": 11.602}, "sites": [["Ge", "3a", 0, 0, 0], ["Ge", "3a", 0, 0, 0.2357], ["Ge", "3a", 0, 0, 0.5684], ["Nb", "9b", 0.0031, 0.657, 0.8131], ["Nb", "9b", 0.017, 0.3392, 0.1092], ["O", "9b", 0.0214, 0.5107, 0.428], ["O", "9b", 0.0514, 0.6772, 0.9641], ["O", "9b", 0.0508, 0.3797, 0.9576], ["O", "9b", 0.0836, 0.1675, 0.113], ["O", "9b", 0.1814, 0.3651, 0.4883], ["O", "9b", 0.194, 0.0979, 0.4863]], "relaxed_in": "r²SCAN", "starting_structure": "a guess, made by putting other elements into another crystal's structure, and relaxing or resizing it with learned potentials"}, "ground_state": {"method": "r²SCAN", "program": "our DFT code", "energy_above_hull_meV_per_atom": 72, "magnetic_order": "none"}, "notes_on_the_results": {"notes": ["The remaining notes are on the crystal's structure and ground state.", "Another structure of this formula, one built by analogy with a form of SnNb₂O₆, in space group Cc, lies 55 meV per atom below the crystal."]}, "run_times": {"this_property": ["Our DFT code, r²SCAN single point with Bader charges (27 atoms, 112 k-points): 23 s on 16 vCPUs (AMD EPYC)."]}}